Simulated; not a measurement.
{"material": "I4/mcm CuAl₂(101) on Fm-3m MgO(100)", "family": "metals on semiconductors and insulators", "design": {"substrate": "MgO", "film": "CuAl2", "fit": 1}, "method": "One abrupt interface between two stoichiometric slabs in vacuum, at 0 K, with the film strained to the substrate. Indices are on the axes of each space group's standard setting. Each crystal was relaxed beforehand in r²SCAN+rVV10 in VASP. The learned potential PET-MAD ranked its faces and endings, and with D3 chose the arrangement, and but for magnetic metals and some other magnets set the film's thinning and inner displacements and each slab's far face, which DFT holds as they are. r²SCAN+rVV10 in our DFT code (PAW, 480 eV, dipole correction) relaxed up to 6 Å on each side of the interface, and the same atoms of each slab alone, for up to three pairs of endings. The values are those of the pair with the highest work of separation less the cost of its two cuts, which is the potential's less what the bare slabs gain in DFT. Band edges are those of the unstrained bulk crystals in HSE06, plus any spin–orbit shift from r²SCAN in VASP, lined up by the atoms' potentials in each slab's middle, and followed to the interface along any field there.", "check_against_measurements": {"summary": "The barriers were compared with published measurements on 249 pairs, whatever face was measured and with a pair's two barriers related by its measured gap, and were 0.45 eV off for electrons and 0.53 for holes (root mean square), with the largest misses on wide gaps. Their differences between two substrates under one metal beat predicting none, though for electrons only narrowly without the gaps of over 5 eV, but those between two metals on one substrate didn't: they were 0.44 eV off against 0.38, though 70% of those measured at 0.2 eV or more had the right sign. The works were compared with those of 62 pairs, mostly from liquid drops on ceramics or glass and then raised by 28% (the median by which the solid metals' calculated surface energies exceed their liquids' measured surface tensions), and were 0.76 J/m² too high on average, most of all on nitrides, SiC and diamond, and their differences were worse than predicting none (1.04 against 0.54 J/m²). The dipole is unchecked. Where two metals' barriers were calculated to differ by 0.65 eV or more, the measured difference was typically a third of that, so a ranking of metals is the calculation's, and may not hold in real contacts. The 25 electron barriers that were calculated at 0.6 eV or less, with 1.5 eV or more for holes, were 0.5 eV too low on average. About a fifth of the library was added after this comparison: most of its magnets, ordered alloys and semimetals, every crystal of over 24 atoms, and those with Pr, Nd or a noble gas. Eleven electron barriers with those metals, seven of them Cr's, were then 0.77 eV off, or 0.43 without Cr on BN, which was 2.2 eV too low. Three more were stopped unfinished.", "properties": {"electron barrier": {"bar": "missed, with an error in a change of substrate of 0.63 eV, against a bar of 0.40 and 1.31 for predicting no change", "least_change_taken_as_resolved": "0.65 eV"}, "hole barrier": {"bar": "missed, with an error in a change of substrate of 0.80 eV, against a bar of 0.40 and 1.71 for predicting no change", "least_change_taken_as_resolved": "0.8 eV"}}, "failed": {"a barrier's change between two metals on one substrate": "an error of 0.44 eV, against a bar of 0.40 and 0.38 for predicting no change", "work of separation": "an error in a change of 1.04 J/m², against a bar of 0.45 and 0.54 for predicting no change"}}, "known_limit": "Against measurements of liquid metals on crystals with a gap, this method's works of separation did worse than predicting no change. They are those of ideal, clean faces, and can be many times the measured ones, above all on diamond, SiC and nitrides. Our DFT code often warns that a k-mesh, which is shifted off Γ, lacks the crystal's symmetry. For 107 bulk crystals with that warning, the HSE06 gaps were within 0.1 eV of VASP's. Its effect on the slabs is untested.", "warnings": ["Nothing tests how far the two crystals would react in time, or whether this interface could be grown. Other faces, endings or oxygen contents can give very different values."], "substrate": {"formula": "MgO", "space_group": "Fm-3m", "lattice_lengths_A": [4.185, 4.185, 4.185], "face": "(100)", "cells_in_the_ending": 1, "outer_planes_before_relaxing": "MgO, MgO at 2.1 Å", "on_the_relaxed_bare_face": "each element's outermost atom lies at a depth of 0.0 Å for O and 0.0 Å for Mg", "hse06_gap_eV": 6.69, "r2scan_rvv10_gap_without_spin_orbit_coupling_eV": 5.78, "spin_orbit_coupling_included": false, "bare_ionisation_energy_eV": 6.3, "bare_electron_affinity_eV": -0.39}, "film": {"formula": "CuAl2", "space_group": "I4/mcm", "lattice_lengths_A": [5.99, 5.99, 4.791], "face": "(101)", "cells_in_the_ending": 1, "outer_planes_before_relaxing": "Al, Cu at 0.3 Å, Al at 0.7 Å, Al at 1.9 Å", "on_the_relaxed_bare_face": "each element's outermost atom lies at a depth of 0.0 Å for Al and 0.3 Å for Cu", "note": "The lattice lengths are the unstrained crystal's, and the bare levels the strained film's.", "bare_work_function_eV": 4.64}, "fit": "3 cells of CuAl₂(101) on 8 of MgO(100), with [010] along [011], in 70.0 Å² and 207 atoms; the film is strained by +2.9% and −1.2% in the plane and −0.9% along its normal", "values": {"electron_barrier_eV": 2.65, "hole_barrier_eV": 4.05, "work_of_separation_J_per_m2": 0.72, "shortest_distance_across_A": 1.91, "interface_dipole_eV": 2.39}, "standard_errors": {}, "definitions": {"electron_barrier_eV": "The substrate's conduction edge less the Fermi level.", "hole_barrier_eV": "The Fermi level less the substrate's valence edge.", "work_of_separation_J_per_m2": "The energy to part the interface into two relaxed slabs, with the film still strained.", "shortest_distance_across_A": "The shortest distance between an atom of the substrate and one of the film.", "interface_dipole_eV": "How far joining raises the film's levels against the substrate's, from where a common vacuum level puts them."}, "search": ["the learned potential PET-MAD, with D3's dispersion, relaxed 32 placings, and has a work of separation of 0.84 J/m² for this one", "MgO ends, before relaxing and in one cell of its face, in MgO, MgO at 2.1 Å", "CuAl₂ ends, before relaxing and in one cell of its face, in Al, Cu at 0.3 Å, Al at 0.7 Å, Al at 1.9 Å"], "other_endings": [], "bonding": "shortest distance across 1.91 Å (Al–O, the film's atom first); contacts within 1.17 times their covalent radii and 0.7 Å of both atoms' shortest: Al–O 2.9 per nm² at 1.91–1.92 Å, Cu–Mg 4.3 per nm² at 2.76–2.94 Å", "structure": {"cell_A": [[-5.918, 0.0, 0.0], [-2.959, -11.836, 0.0], [0.0, 0.0, 44.8]], "symbols": "Mg O Mg O Mg O Mg O Mg O Mg O Mg O Mg O Mg O Mg O Mg O Mg O Mg O Mg O Mg O Mg O Mg O Mg O Mg O Mg O Mg O Mg O Mg O Mg O Mg O Mg O Mg O Mg O Mg O Mg O Mg O Mg O Mg O Mg O Mg O Mg O Mg O Mg O Mg O Mg O Mg O Mg O Mg O Mg O Mg O Mg O Mg O Mg O Mg O Mg O Mg O Mg O Mg O Mg O Mg O Mg O Mg O Mg O Mg O Mg O Mg O Mg O Mg O Mg O Mg O Mg O Mg O Mg O Mg O Mg O Mg O Mg O Al Cu Al Al Cu Al Al Cu Al Al Cu Al Al Cu Al Al Cu Al Al Cu Al Al Cu Al Al Cu Al Al Cu Al Al Cu Al Al Cu Al Al Cu Al Al Cu Al Al Cu Al Al Cu Al Al Cu Al Al Cu Al Al Cu Al Al Cu Al Al Cu Al", "substrate_atoms": 144, "positions_from_the_learned_potential_A": [[-5.92, -8.88, 7.02], [-4.44, -7.4, 7.0], [-4.44, -7.4, 9.1], [-5.92, -8.88, 9.12], [-2.96, -5.92, 11.2], [-4.44, -7.4, 11.22], [-4.44, -7.4, 13.3], [-5.92, -5.92, 13.3], [-5.92, -8.88, 15.39], [-4.44, -7.4, 15.39], [-4.44, -7.4, 17.48], [-2.96, -8.88, 17.48], [-5.91, -8.87, 19.59], [-4.44, -7.39, 19.58], [-4.43, -7.39, 21.72], [-5.93, -8.85, 21.67], [-5.86, -8.97, 23.82], [-4.42, -7.39, 23.78], [-5.92, -5.92, 7.02], [-4.44, -4.44, 7.0], [-4.44, -4.44, 9.1], [-5.92, -5.92, 9.12], [-2.96, -2.96, 11.2], [-4.44, -4.44, 11.22], [-4.44, -4.44, 13.3], [-5.92, -2.96, 13.3], [-5.92, -5.92, 15.39], [-4.44, -4.44, 15.39], [-4.44, -4.44, 17.48], [-2.96, -5.92, 17.48], [-5.92, -5.92, 19.59], [-4.44, -4.45, 19.57], [-4.44, -4.44, 21.64], [-5.91, -5.92, 21.74], [-5.92, -5.9, 23.89], [-4.48, -4.37, 24.18], [-5.92, -2.96, 7.02], [-4.44, -1.48, 7.0], [-4.44, -1.48, 9.1], [-5.92, -2.96, 9.12], [-2.96, -0.0, 11.2], [-4.44, -1.48, 11.22], [-4.44, -1.48, 13.3], [-5.92, -0.0, 13.3], [-5.92, -2.96, 15.39], [-4.44, -1.48, 15.39], [-4.44, -1.48, 17.48], [-2.96, -2.96, 17.48], [-5.92, -2.96, 19.59], [-4.44, -1.49, 19.56], [-4.44, -1.48, 21.66], [-5.9, -2.99, 21.67], [-5.98, -2.87, 23.85], [-4.43, -1.48, 23.69], [-2.96, -8.88, 7.02], [-7.4, -7.4, 7.0], [-7.4, -7.4, 9.1], [-2.96, -8.88, 9.12], [-5.92, -5.92, 11.2], [-7.4, -7.4, 11.22], [-7.4, -7.4, 13.3], [-2.96, -5.92, 13.3], [-2.96, -8.88, 15.39], [-7.4, -7.4, 15.39], [-7.4, -7.4, 17.48], [-5.92, -8.88, 17.48], [-2.96, -8.87, 19.58], [-7.4, -7.38, 19.58], [-7.39, -7.4, 21.65], [-2.94, -8.84, 21.67], [-2.98, -8.96, 23.78], [-7.36, -7.48, 24.14], [-2.96, -5.92, 7.02], [-1.48, -4.44, 7.0], [-1.48, -4.44, 9.1], [-2.96, -5.92, 9.12], [-5.92, -2.96, 11.2], [-1.48, -4.44, 11.22], [-1.48, -4.44, 13.3], [-2.96, -2.96, 13.3], [-2.96, -5.92, 15.39], [-1.48, -4.44, 15.39], [-1.48, -4.44, 17.48], [-5.92, -5.92, 17.48], [-2.96, -5.92, 19.59], [-1.48, -4.45, 19.58], [-1.48, -4.44, 21.72], [-2.96, -5.92, 21.74], [-2.95, -5.91, 23.98], [-1.48, -4.44, 23.75], [-2.96, -2.96, 7.02], [-1.48, -1.48, 7.0], [-1.48, -1.48, 9.1], [-2.96, -2.96, 9.12], [-0.0, -0.0, 11.2], [-1.48, -1.48, 11.22], [-1.48, -1.48, 13.3], [-2.96, -0.0, 13.3], [-2.96, -2.96, 15.39], [-1.48, -1.48, 15.39], [-1.48, -1.48, 17.48], [-5.92, -2.96, 17.48], [-2.96, -2.96, 19.58], [-1.48, -1.49, 19.56], [-1.48, -1.47, 21.65], [-2.98, -2.99, 21.67], [-2.92, -2.87, 23.79], [-1.5, -1.45, 23.66], [-2.96, -0.0, 7.02], [-4.44, -10.36, 7.0], [-4.44, -10.36, 9.1], [-2.96, -0.0, 9.12], [-2.96, -8.88, 11.2], [-4.44, -10.36, 11.22], [-4.44, -10.36, 13.3], [-5.92, -8.88, 13.3], [-2.96, -0.0, 15.39], [-4.44, -10.36, 15.39], [-4.44, -10.36, 17.48], [-0.0, -0.0, 17.48], [-5.92, -11.84, 19.57], [-4.44, -10.34, 19.56], [-4.43, -10.37, 21.65], [-5.92, -11.83, 21.61], [-5.93, -11.82, 23.77], [-4.41, -10.37, 23.66], [-0.0, -0.0, 7.02], [-7.4, -10.36, 7.0], [-7.4, -10.36, 9.1], [-0.0, -0.0, 9.12], [-5.92, -8.88, 11.2], [-7.4, -10.36, 11.22], [-7.4, -10.36, 13.3], [-2.96, -8.88, 13.3], [0.0, 0.0, 15.39], [-7.4, -10.36, 15.39], [-7.4, -10.36, 17.48], [-2.96, -0.0, 17.48], [-5.91, -0.0, 19.57], [-7.4, -10.34, 19.56], [-7.39, -10.36, 21.66], [-5.91, -0.0, 21.61], [-5.9, -0.02, 23.78], [-7.4, -10.37, 23.68], [-4.34, -9.34, 37.8], [-2.74, -7.5, 37.61], [-7.62, -9.83, 37.22], [-3.66, -11.41, 36.07], [-2.68, -5.84, 35.7], [-3.67, -8.17, 35.35], [-7.69, -9.77, 34.22], [-5.68, -0.32, 33.85], [-1.76, -6.64, 33.52], [-3.64, -8.21, 32.36], [-2.69, -10.59, 32.02], [-6.59, -9.03, 31.67], [-1.76, -6.66, 30.51], [-2.73, -9.01, 30.18], [-7.69, -11.41, 29.86], [-6.64, -9.06, 28.71], [-2.66, -7.49, 28.29], [-3.71, -9.76, 28.0], [-7.68, -11.38, 26.96], [-2.7, -5.77, 26.65], [-7.21, -7.73, 26.06], [-4.34, -1.45, 37.8], [-5.7, -11.45, 37.61], [-1.7, -1.94, 37.22], [-3.66, -3.52, 36.07], [-5.64, -9.79, 35.7], [-3.67, -0.28, 35.35], [-1.77, -1.88, 34.22], [-2.72, -4.26, 33.85], [-4.72, -10.58, 33.52], [-3.64, -0.32, 32.36], [-2.69, -2.7, 32.02], [-0.68, -1.14, 31.67], [-4.72, -10.6, 30.56], [-2.72, -1.14, 30.19], [-1.74, -3.5, 29.82], [-0.66, -1.2, 28.77], [-5.67, -11.37, 28.4], [-3.63, -1.91, 27.95], [-1.72, -3.49, 26.86], [-5.74, -9.74, 26.51], [-1.4, -0.05, 26.45], [-1.38, -5.4, 37.8], [-5.7, -3.56, 37.61], [-4.66, -5.89, 37.22], [-6.62, -7.46, 36.07], [-5.64, -1.9, 35.7], [-6.63, -4.23, 35.35], [-4.73, -5.82, 34.22], [-5.68, -8.21, 33.85], [-4.72, -2.69, 33.52], [-6.6, -4.26, 32.36], [-5.65, -6.64, 32.02], [-3.64, -5.08, 31.67], [-4.71, -2.72, 30.49], [-5.68, -5.09, 30.17], [-4.74, -7.48, 29.8], [-3.62, -5.11, 28.79], [-5.61, -3.55, 28.27], [-6.53, -5.88, 27.96], [-4.59, -7.44, 26.7], [-5.67, -1.87, 26.5], [-4.36, -4.12, 26.09]], "relaxed_positions_A": [[-5.92, -8.88, 7.02], [-4.44, -7.4, 7.0], [-4.44, -7.4, 9.1], [-5.92, -8.88, 9.12], [-2.96, -5.92, 11.2], [-4.44, -7.4, 11.22], [-4.44, -7.4, 13.3], [-5.92, -5.92, 13.3], [-5.92, -8.88, 15.39], [-4.44, -7.4, 15.39], [-4.44, -7.4, 17.48], [-2.96, -8.88, 17.48], [-5.91, -8.87, 19.59], [-4.44, -7.38, 19.6], [-4.43, -7.4, 21.74], [-5.93, -8.84, 21.7], [-5.86, -8.97, 23.84], [-4.43, -7.39, 23.8], [-5.92, -5.92, 7.02], [-4.44, -4.44, 7.0], [-4.44, -4.44, 9.1], [-5.92, -5.92, 9.12], [-2.96, -2.96, 11.2], [-4.44, -4.44, 11.22], [-4.44, -4.44, 13.3], [-5.92, -2.96, 13.3], [-5.92, -5.92, 15.39], [-4.44, -4.44, 15.39], [-4.44, -4.44, 17.48], [-2.96, -5.92, 17.48], [-5.92, -5.92, 19.58], [-4.44, -4.45, 19.59], [-4.44, -4.44, 21.64], [-5.91, -5.92, 21.77], [-5.92, -5.91, 23.88], [-4.48, -4.38, 24.25], [-5.92, -2.96, 7.02], [-4.44, -1.48, 7.0], [-4.44, -1.48, 9.1], [-5.92, -2.96, 9.12], [-2.96, -0.0, 11.2], [-4.44, -1.48, 11.22], [-4.44, -1.48, 13.3], [-5.92, 0.0, 13.3], [-5.92, -2.96, 15.39], [-4.44, -1.48, 15.39], [-4.44, -1.48, 17.48], [-2.96, -2.96, 17.48], [-5.92, -2.96, 19.59], [-4.44, -1.49, 19.57], [-4.44, -1.48, 21.68], [-5.9, -2.99, 21.7], [-5.97, -2.87, 23.86], [-4.43, -1.48, 23.72], [-2.96, -8.88, 7.02], [-7.4, -7.4, 7.0], [-7.4, -7.4, 9.1], [-2.96, -8.88, 9.12], [-5.92, -5.92, 11.2], [-7.4, -7.4, 11.22], [-7.4, -7.4, 13.3], [-2.96, -5.92, 13.3], [-2.96, -8.88, 15.39], [-7.4, -7.4, 15.39], [-7.4, -7.4, 17.48], [-5.92, -8.88, 17.48], [-2.96, -8.87, 19.58], [-7.4, -7.38, 19.59], [-7.39, -7.4, 21.65], [-2.94, -8.84, 21.69], [-2.99, -8.96, 23.79], [-7.36, -7.48, 24.22], [-2.96, -5.92, 7.02], [-1.48, -4.44, 7.0], [-1.48, -4.44, 9.1], [-2.96, -5.92, 9.12], [-5.92, -2.96, 11.2], [-1.48, -4.44, 11.22], [-1.48, -4.44, 13.3], [-2.96, -2.96, 13.3], [-2.96, -5.92, 15.39], [-1.48, -4.44, 15.39], [-1.48, -4.44, 17.48], [-5.92, -5.92, 17.48], [-2.96, -5.92, 19.59], [-1.48, -4.45, 19.6], [-1.48, -4.44, 21.74], [-2.96, -5.92, 21.77], [-2.95, -5.92, 24.01], [-1.48, -4.45, 23.78], [-2.96, -2.96, 7.02], [-1.48, -1.48, 7.0], [-1.48, -1.48, 9.1], [-2.96, -2.96, 9.12], [-0.0, -0.0, 11.2], [-1.48, -1.48, 11.22], [-1.48, -1.48, 13.3], [-2.96, 0.0, 13.3], [-2.96, -2.96, 15.39], [-1.48, -1.48, 15.39], [-1.48, -1.48, 17.48], [-5.92, -2.96, 17.48], [-2.96, -2.96, 19.59], [-1.48, -1.49, 19.58], [-1.48, -1.47, 21.67], [-2.98, -2.99, 21.69], [-2.92, -2.88, 23.8], [-1.5, -1.45, 23.7], [-2.96, -0.0, 7.02], [-4.44, -10.36, 7.0], [-4.44, -10.36, 9.1], [-2.96, -0.0, 9.12], [-2.96, -8.88, 11.2], [-4.44, -10.36, 11.22], [-4.44, -10.36, 13.3], [-5.92, -8.88, 13.3], [-2.96, 0.0, 15.39], [-4.44, -10.36, 15.39], [-4.44, -10.36, 17.48], [0.0, 0.0, 17.48], [-5.92, -11.84, 19.58], [-4.44, -10.34, 19.58], [-4.44, -10.37, 21.66], [-5.92, -11.83, 21.63], [-5.93, -11.82, 23.78], [-4.42, -10.38, 23.69], [-0.0, -0.0, 7.02], [-7.4, -10.36, 7.0], [-7.4, -10.36, 9.1], [-0.0, -0.0, 9.12], [-5.92, -8.88, 11.2], [-7.4, -10.36, 11.22], [-7.4, -10.36, 13.3], [-2.96, -8.88, 13.3], [0.0, 0.0, 15.39], [-7.4, -10.36, 15.39], [-7.4, -10.36, 17.48], [-2.96, 0.0, 17.48], [-5.91, -0.0, 19.58], [-7.4, -10.34, 19.57], [-7.39, -10.36, 21.67], [-5.92, -0.0, 21.63], [-5.9, -0.01, 23.77], [-7.41, -10.36, 23.71], [-4.37, -9.31, 37.97], [-2.77, -7.47, 37.77], [-7.65, -9.8, 37.39], [-3.7, -11.37, 36.24], [-2.72, -5.81, 35.87], [-3.7, -8.14, 35.51], [-7.72, -9.73, 34.38], [-5.71, -0.28, 34.02], [-1.79, -6.6, 33.68], [-3.67, -8.17, 32.53], [-2.73, -10.55, 32.18], [-6.63, -8.99, 31.83], [-1.79, -6.63, 30.68], [-2.76, -9.0, 30.31], [-7.72, -11.4, 29.99], [-6.66, -9.03, 28.79], [-2.67, -7.46, 28.46], [-3.68, -9.78, 28.11], [-7.65, -11.39, 27.02], [-2.72, -5.77, 26.75], [-7.22, -7.7, 26.12], [-4.37, -1.42, 37.97], [-5.73, -11.41, 37.77], [-1.73, -1.91, 37.39], [-3.7, -3.48, 36.24], [-5.67, -9.76, 35.87], [-3.7, -0.24, 35.51], [-1.8, -1.84, 34.38], [-2.75, -4.23, 34.02], [-4.75, -10.55, 33.68], [-3.67, -0.28, 32.53], [-2.73, -2.66, 32.18], [-0.71, -1.1, 31.83], [-4.76, -10.56, 30.71], [-2.75, -1.12, 30.34], [-1.78, -3.49, 29.96], [-0.7, -1.18, 28.85], [-5.67, -11.36, 28.53], [-3.64, -1.93, 28.09], [-1.71, -3.5, 26.98], [-5.74, -9.72, 26.62], [-1.44, -0.06, 26.5], [-1.42, -5.36, 37.97], [-5.73, -3.52, 37.77], [-4.69, -5.85, 37.39], [-6.65, -7.43, 36.24], [-5.67, -1.86, 35.87], [-6.66, -4.19, 35.51], [-4.76, -5.79, 34.38], [-5.71, -8.17, 34.02], [-4.75, -2.66, 33.68], [-6.63, -4.23, 32.53], [-5.69, -6.61, 32.18], [-3.67, -5.05, 31.83], [-4.74, -2.69, 30.67], [-5.72, -5.07, 30.32], [-4.76, -7.45, 29.94], [-3.67, -5.07, 28.86], [-5.62, -3.52, 28.44], [-6.56, -5.88, 28.1], [-4.59, -7.42, 26.87], [-5.67, -1.89, 26.62], [-4.4, -4.12, 26.15]], "largest_force_eV_per_A": 0.062}, "run_times": ["structure search with the learned potential PET-MAD and D3 (207 atoms): 304 s on 16 vCPUs (AMD EPYC).", "r²SCAN+rVV10 potentials and edges of a bulk crystal in our DFT code (2 atoms): 6 s on 16 vCPUs (Intel Xeon).", "HSE06 band edges of a bulk crystal in our DFT code (2 atoms): 4 s on 16 vCPUs (AMD EPYC).", "r²SCAN+rVV10 relaxation of a slab in our DFT code, 3 runs (63 to 207 atoms): 86 to 1,182 s each on 16 vCPUs (AMD EPYC, Intel Xeon).", "r²SCAN+rVV10 single point of a slab in our DFT code, 3 runs (63 to 207 atoms): 84 to 414 s each on 16 vCPUs (AMD EPYC, Intel Xeon)."]}